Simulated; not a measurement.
{"series": "Single impacts of Ar on a rearranged form of amorphous Al₂O₃ with F, along the normal, aimed at point 2 of an evenly scattered sequence", "what_changes": "the impact's energy", "about": "These values are gathered from the members' own records, and the series may have further members that aren't given here. A pair of members is compared in the methods that have both. The methods disagree on it if two put it in opposite orders, each by more than any stated margin, and it's otherwise too close to tell if one is within that margin. Signs are counted likewise. A percentage is null where the mean size is within the margin. Agreement between methods doesn't show that they're right.", "quantities": [{"quantity": "the share of its energy that the projectile takes away, in %", "methods_and_checks": ["Each value is from one trajectory of a neutral atom into a slab at rest, by Born–Oppenheimer dynamics in VASP in the functional that is named. It hasn't been checked against measurements. The periodic cells are small, which can change what leaves and the damage. Such cells were tested against much larger ones with Ar, on a learned potential. Where either cell lost an atom off its top, both lost as many in about 70%. The counts of broken bonds differed by 28% of their mean. Bonds are judged by distance."], "members": [{"member": "25 eV", "note": "In r²SCAN: The Ar is reflected, and keeps 1.51 eV (6.0% of its energy). Nothing else leaves within 261 fs. No bond is left broken or new.", "r²SCAN": 6.0}, {"member": "50 eV", "note": "In r²SCAN: The Ar is reflected, and keeps 2.79 eV (5.6% of its energy). Nothing else leaves within 530 fs. No bond is left broken or new.", "r²SCAN": 5.6}]}, {"quantity": "the projectile's greatest depth beneath the host's highest atom, in Å", "methods_and_checks": ["Each value is from one trajectory of a neutral atom into a slab at rest, by Born–Oppenheimer dynamics in VASP in the functional that is named. It hasn't been checked against measurements."], "members": [{"member": "25 eV", "r²SCAN": 0.45}, {"member": "50 eV", "r²SCAN": 1.19}]}, {"quantity": "the greatest kinetic energy of any of the slab's atoms, in eV", "methods_and_checks": ["Each value is from one trajectory of a neutral atom into a slab at rest, by Born–Oppenheimer dynamics in VASP in the functional that is named. It hasn't been checked against measurements."], "members": [{"member": "25 eV", "r²SCAN": 7.2}, {"member": "50 eV", "r²SCAN": 19.85}]}, {"quantity": "the potential energy at the step with the greatest force on the projectile, in eV", "methods_and_checks": ["Single points in VASP on structures from one r²SCAN trajectory for each member, counted from the slab at rest and the projectile far away. All the methods share those structures, and what an impact leaves is partly chance, so their agreement doesn't make a jump between members a trend. No such energy has been checked against a measurement."], "members": [{"member": "25 eV", "r²SCAN": 13.69, "r²SCAN+rVV10": 13.52, "PBEsol": 13.13, "RPBE": 14.47}, {"member": "50 eV", "r²SCAN": 25.43, "r²SCAN+rVV10": 25.26, "PBEsol": 24.58, "RPBE": 26.2}], "agreement": {"margin": 0.2, "all methods": {"on_each_member's_sign": {"agree": 2, "disagree": 0}, "on_each_pair's_order": {"agree": 1, "disagree": 0}}, "r²SCAN+rVV10 against r²SCAN": {"on_each_member's_sign": {"agree": 2, "disagree": 0}, "on_each_pair's_order": {"agree": 1, "disagree": 0}, "mean_difference": -0.17, "mean_absolute_difference_as_percent_of_the_mean_size": 0.9, "mean_absolute_difference_in_changes_between_members_as_percent_of_their_mean_size": 0.0}, "PBEsol against r²SCAN": {"on_each_member's_sign": {"agree": 2, "disagree": 0}, "on_each_pair's_order": {"agree": 1, "disagree": 0}, "mean_difference": -0.705, "mean_absolute_difference_as_percent_of_the_mean_size": 3.6, "mean_absolute_difference_in_changes_between_members_as_percent_of_their_mean_size": 2.5}, "RPBE against r²SCAN": {"on_each_member's_sign": {"agree": 2, "disagree": 0}, "on_each_pair's_order": {"agree": 1, "disagree": 0}, "mean_difference": 0.775, "mean_absolute_difference_as_percent_of_the_mean_size": 4.0, "mean_absolute_difference_in_changes_between_members_as_percent_of_their_mean_size": 0.1}}}]}